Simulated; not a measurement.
{"formula": "Cs3PO3F2", "space_group": "Fmm2", "property": "effective masses", "method": {"name": "r²SCAN without spin–orbit coupling or phonons, as the bare bands' conductivity masses, averaged over each edge's carriers at 300 K", "program": "The DFT code and BoltzTraP2 26.3.1", "known_error": "We have no test on bands as narrow as its holes', whose masses depend strongly on the functional, and whose real carriers often hop as small polarons, while in our tests the electrons' masses of 12 semiconductors were 8% off HSE06's."}, "notes": ["A carrier's mass is the harmonic mean over directions.", "The distance to the next band is the least at one k-point, among the states within 0.1 eV of the edge.", "Values are capped at 50 mₑ. A heavier mass is only rough, and the interpolation's noise can make it far too light.", "The remaining notes are on the crystal's structure and ground state.", "The gap in r²SCAN is typically 20 to 30% too narrow, by our tests."], "values": {"electron_mass_mₑ": 0.46, "electron_masses_by_direction_mₑ": {"along b": 0.43, "along a": 0.46, "along c": 0.48}, "electron_density_of_states_mass_mₑ": 0.45, "effective_density_of_conduction_states_at_300_K_per_cm3": 7.6e+18, "conduction_bottom_at": "Γ", "distance_to_the_next_conduction_band_eV": 1.01, "hole_mass_mₑ": 8.3, "hole_masses_by_direction_mₑ": {"along a": 3.2, "along b": 34, "along c": "over 50"}, "hole_density_of_states_mass_mₑ": 8.7, "effective_density_of_valence_states_at_300_K_per_cm3": 6.4e+20, "valence_top_at": "Γ", "distance_to_the_next_valence_band_eV": 0.04}, "structure": {"cell": {"a": 11.478, "b": 12.038, "c": 11.263}, "sites": [["Cs", "4a", 0, 0, 0], ["Cs", "4a", 0, 0, 0.3711], ["Cs", "8b", 0.25, 0.25, 0.4356], ["Cs", "8d", 0.1933, 0, 0.6772], ["P", "8c", 0, 0.2444, 0.1713], ["O", "8c", 0, 0.1707, 0.5725], ["O", "16e", 0.1108, 0.1778, 0.1842], ["F", "8c", 0, 0.1763, 0.7923], ["F", "8d", 0.2417, 0, 0.9285]], "relaxed_in": "r²SCAN", "starting_structure": "a guess, made by putting other elements into another crystal's structure, and relaxing or resizing it with learned potentials"}, "ground_state": {"method": "r²SCAN", "program": "dft", "energy_above_hull_meV_per_atom": 1, "magnetic_order": "none"}, "notes_on_the_results": {"notes": ["Holes, whose edge lies at Γ: 3.19 mₑ along a, 34.3 along b and 54 along c, with a harmonic mean of 8.31. Their density-of-states mass, with all bands and valleys, is 8.66 mₑ. At the edge's own wavevector, the next band lies 0.18 eV lower. Among the states within 0.1 eV of the edge, that vertical distance falls to about 0.04 eV."]}, "run_times": {"this_property": ["r²SCAN single point with band energies (18 atoms, 3×3×3 k-mesh, bands at 27 k-points): 33 s on 4 vCPUs (Intel Xeon).", "r²SCAN single point with band energies, 5 runs (18 atoms, 3×3×3 k-mesh): from 23 s (bands at 211 k-points) to 63 s (bands at 320 k-points) on 16 vCPUs (Intel Xeon), summing to 3.2 min.", "BoltzTraP2, band interpolation and Boltzmann transport (18 atoms, 3 bands, 393 irreducible k-points): 9 s on 4 vCPUs (AMD EPYC).", "Together these used 54 vCPU-minutes."]}}